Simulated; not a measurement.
{"series": "Ordered monolayers: R = octadecyl; bare WC(0001), ending in W; 5.47 molecules per nm²", "what_changes": "the head", "about": "These values are gathered from the members' own records, and the series may have further members that aren't given here. A pair of members is compared in the methods that have both. The methods disagree on it if two put it in opposite orders, each by more than any stated margin, and it's otherwise too close to tell if one is within that margin. Signs are counted likewise. A percentage is null where the mean size is within the margin. Agreement between methods doesn't show that they're right.", "quantities": [{"quantity": "the energy of the equation, per molecule, in eV", "methods_and_checks": ["Plane-wave PAW DFT in VASP 6.6.1, at 0 K with no vibrations. rev-vdW-DF2 relaxed the structures, and r²SCAN+rVV10, optB88-vdW and BEEF-vdW are single points on those. These calculations missed our marks against measured monolayers, as their changes of work function are off by 69 to 87%, mostly too negative, and their energies are unchecked. A second, harder search of 55 random layers found a packing over 0.1 eV lower for 3 of them, by up to 0.3 eV (16%). It moved their changes of work function, which depend strongly on the packing, by about 0.14 eV (12%) on average, and by up to 1.6 eV."], "members": [{"member": "R–COOH → RCOO* + ½ H₂", "note": "A carboxylate has bent over, and binds through its carbon too, with two single C–O bonds. Its dipole is unlike the upright form's.", "rev-vdW-DF2": -3.54, "r²SCAN+rVV10": -3.6, "optB88-vdW": -4.23, "BEEF-vdW": -2.35}, {"member": "R–NH₂ → RNH₂*", "rev-vdW-DF2": -2.5, "r²SCAN+rVV10": -2.53, "optB88-vdW": -3.1, "BEEF-vdW": -1.86}, {"member": "R–SH → RS* + ½ H₂", "rev-vdW-DF2": -3.64, "r²SCAN+rVV10": -3.73, "optB88-vdW": -4.21, "BEEF-vdW": -2.64}], "agreement": {"margin": 0.1, "all methods": {"on_each_member's_sign": {"agree": 3, "disagree": 0}, "on_each_pair's_order": {"agree": 2, "disagree": 0, "too_close_to_tell": 1}}, "r²SCAN+rVV10 against rev-vdW-DF2": {"on_each_member's_sign": {"agree": 3, "disagree": 0}, "on_each_pair's_order": {"agree": 2, "disagree": 0, "too_close_to_tell": 1}, "mean_difference": -0.06, "mean_absolute_difference_as_percent_of_the_mean_size": 1.9, "mean_absolute_difference_in_changes_between_members_as_percent_of_their_mean_size": 5.3}, "optB88-vdW against rev-vdW-DF2": {"on_each_member's_sign": {"agree": 3, "disagree": 0}, "on_each_pair's_order": {"agree": 2, "disagree": 0, "too_close_to_tell": 1}, "mean_difference": -0.62, "mean_absolute_difference_as_percent_of_the_mean_size": 19.2, "mean_absolute_difference_in_changes_between_members_as_percent_of_their_mean_size": 10.5}, "BEEF-vdW against rev-vdW-DF2": {"on_each_member's_sign": {"agree": 3, "disagree": 0}, "on_each_pair's_order": {"agree": 2, "disagree": 0, "too_close_to_tell": 1}, "mean_difference": 0.943, "mean_absolute_difference_as_percent_of_the_mean_size": 29.2, "mean_absolute_difference_in_changes_between_members_as_percent_of_their_mean_size": 48.2}}}, {"quantity": "the change of work function, in eV", "methods_and_checks": ["Plane-wave PAW DFT in VASP 6.6.1, at 0 K with no vibrations. rev-vdW-DF2 relaxed the structures, and r²SCAN+rVV10, optB88-vdW and BEEF-vdW are single points on those. These calculations missed our marks against measured monolayers, as their changes of work function are off by 69 to 87%, mostly too negative, and their energies are unchecked. A second, harder search of 55 random layers found a packing over 0.1 eV lower for 3 of them, by up to 0.3 eV (16%). It moved their changes of work function, which depend strongly on the packing, by about 0.14 eV (12%) on average, and by up to 1.6 eV."], "members": [{"member": "R–COOH → RCOO* + ½ H₂", "note": "A carboxylate has bent over, and binds through its carbon too, with two single C–O bonds. Its dipole is unlike the upright form's.", "rev-vdW-DF2": -1.22, "r²SCAN+rVV10": -1.38, "optB88-vdW": -1.14, "BEEF-vdW": -1.11}, {"member": "R–NH₂ → RNH₂*", "rev-vdW-DF2": -3.06, "r²SCAN+rVV10": -3.22, "optB88-vdW": -3.06, "BEEF-vdW": -3.01}, {"member": "R–SH → RS* + ½ H₂", "rev-vdW-DF2": -2.47, "r²SCAN+rVV10": -2.72, "optB88-vdW": -2.42, "BEEF-vdW": -2.38}], "agreement": {"margin": 0.3, "all methods": {"on_each_member's_sign": {"agree": 3, "disagree": 0}, "on_each_pair's_order": {"agree": 3, "disagree": 0}}, "r²SCAN+rVV10 against rev-vdW-DF2": {"on_each_member's_sign": {"agree": 3, "disagree": 0}, "on_each_pair's_order": {"agree": 3, "disagree": 0}, "mean_difference": -0.19, "mean_absolute_difference_as_percent_of_the_mean_size": 8.4, "mean_absolute_difference_in_changes_between_members_as_percent_of_their_mean_size": 4.9}, "optB88-vdW against rev-vdW-DF2": {"on_each_member's_sign": {"agree": 3, "disagree": 0}, "on_each_pair's_order": {"agree": 3, "disagree": 0}, "mean_difference": 0.0433, "mean_absolute_difference_as_percent_of_the_mean_size": 1.9, "mean_absolute_difference_in_changes_between_members_as_percent_of_their_mean_size": 4.3}, "BEEF-vdW against rev-vdW-DF2": {"on_each_member's_sign": {"agree": 3, "disagree": 0}, "on_each_pair's_order": {"agree": 3, "disagree": 0}, "mean_difference": 0.0833, "mean_absolute_difference_as_percent_of_the_mean_size": 3.7, "mean_absolute_difference_in_changes_between_members_as_percent_of_their_mean_size": 3.3}}}]}